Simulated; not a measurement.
{"title": "Electromigration barriers: the Si interstitial in IrSi", "crystal": {"formula": "IrSi", "structure": "MnP type", "space group": "Pnma (62)", "r²SCAN conventional cell's edges in Å, and its angles": [5.542, 3.253, 6.27, 90.0, 90.0, 90.0]}, "method": "Plane-wave PAW DFT in our DFT code, in a periodic cell of 96 sites, at the perfect crystal's lattice at 0 K, with no spin–orbit coupling or zero-point energy. The learned potential PET-MAD proposed the starting structures, and gives none of the values. Structures and vibrations are r²SCAN's, without spin, with 0.25 eV of Gaussian smearing and k-points about 0.21 Å⁻¹ apart. Energies are single points on an interpolated mesh that is three times as fine, extrapolated from 0.15 eV of smearing to none, each with a search for lower electronic and magnetic states at 0.32 Å⁻¹. PBEsol and RPBE take those structures, scaled to their own volumes of the crystal. The smooth cutoff's middle is 570 eV in r²SCAN and 360 eV in the others. Each energy is corrected to zero pressure, by r²SCAN's stress and bulk modulus.", "lab_check": "This method missed its lab check. The main method differed from the measured values of 12 energies of vacancies' formation and migration by 12% on average; 5 elements' activation energies of self-diffusion by 3% on average; 5 elements' diffusion coefficients at high temperatures by a factor of 6.9 on average (all too low); 7 tracers' activation energies in compounds by 27% on average (5 too high); and 4 tracers' diffusion coefficients in compounds by a factor of 110 on average (all too low). Those are in Al, Co, Cu, Mo, MoSi2, Ni2Si, Ni3Al, NiAl, TiAl and W, and we found no firm value for Ru, Rh or Ir. Only the compounds' tracers were outside our limits. Compounds were taken as exactly stoichiometric, though a slight excess of one element can move their energies by more than these misses.", "our_tests": "In r²SCAN, in five or six crystals of high symmetry, cells of over twice the size moved 24 single defects' formation energies by 2% on average (0.13 eV at most), and 10 vacancies' barriers by 2% (0.08 eV). One of those cells' 9 searches for an interstitial missed its lowest form, by 0.2 eV. Denser k-points moved such energies by under 1% on average, and prefactors by up to threefold. A second search, on another potential, repeated 20 of 20 defects' barriers, and VASP's single points differed on 13 by under 1% on average (0.04 eV at most). A search can still miss a lower form or route. ", "about": "As this defect travels it carries 1 Si atom with it. A migration barrier is the highest saddle of the lowest route found on which the defect advances without end, over the lowest form that has the same atoms, which needn't lie on that route. How much it carries depends on its number too, so the activation energy adds its formation energy, with atoms taken from or given to the bulk. That is an effective energy at 300 °C, with the chemical potentials that the bulk's single defects set at the exact composition. Rates are from classical harmonic transition-state theory, with the forms in equilibrium with each other, and are poor for barriers under about 0.15 eV. All methods use r²SCAN's vibrations of all the free atoms, in which any mode under 0.7 THz counts as that, but for a saddle's unstable one. Diffusion is that of a walk on the listed hops. A hop with no prefactor of its own takes that of r²SCAN's limiting one, and a form with no vibrations of its own takes the entropy of r²SCAN's lowest. The walk's count of parallel paths can be threefold off. The temperatures stand for a working chip, an accelerated test and the hottest step in making its wiring, at zero pressure. The current's force isn't calculated here. Lengths are in Å, volumes in Å³, charges in e and moments in μB. Bader charges are rough, and are left out where the program found their basins unstable.", "search": {"about": "The potential tried the extra atom's hops, alone and in exchange with a neighbour. The defect could have at most two further misplaced atoms or empty sites, within about 5 Å. It sought no saddle over 7 eV. r²SCAN screened the likely hops by single points, and refined the lowest routes by climbing-image elastic bands.", "on the potential": {"forms": 10, "elastic bands": 709}, "in r²SCAN": {"single points": 24, "relaxations": 6, "elastic bands": 7}}, "supercell": [[0.0, -9.7603, 6.2696], [0.0, 9.7603, 6.2696], [-11.0834, 0.0, -6.2696]], "perfect crystal, in r²SCAN": {"Si": {"mean Bader charge": 1.32, "mean Bader volume": 8.9}, "Ir": {"mean Bader charge": -1.32, "mean Bader volume": 19.3}}, "forms, with energies over each method's lowest": [{"form": 1, "energy, eV": {"r²SCAN": 0.0, "PBEsol": 0.0, "RPBE": 0.0}, "in r²SCAN": {"parts": [{"part": "Si interstitial", "neighbours": {"Si": "2 at 2.30, 1 at 2.41, 1 at 2.44", "Ir": "2 at 2.40, 2 at 2.42, 1 at 2.49, 1 at 2.52"}, "Bader charge": 1.36, "Bader volume": 7.0}], "structure": {"elements, in order": "Si49Ir48", "positions": [[-4.5454, -2.4468, 3.5194], [-1.0353, -0.8959, 2.812], [-1.8067, -2.5066, 5.925], [-3.8064, -0.8521, 0.3691], [-4.5455, 7.3268, 3.5194], [-1.0053, -0.7643, 8.9729], [-1.8067, 7.3867, 5.925], [-3.7718, -0.8147, 6.6695], [-4.5429, 0.7758, 3.5491], [-1.2789, 2.44, 2.5831], [-1.7668, 0.7911, 5.8399], [-3.768, 2.44, 0.5073], [-4.5385, -8.9565, 3.5617], [-1.0507, 2.44, 9.0215], [-1.7752, 0.8028, -0.3627], [-3.7767, 2.44, 6.685], [-4.5428, 4.1043, 3.5489], [-1.0352, -3.9846, 9.0815], [-1.7669, 4.0887, 5.8399], [-3.8063, -4.0283, 6.6387], [-4.5384, -5.684, 3.5617], [-1.0052, -4.1158, 2.7031], [-1.7751, -5.6832, 5.9068], [-3.7717, 5.6947, 6.6694], [-10.1159, 4.3968, -2.5388], [-6.538, -4.0493, 2.7578], [-7.2994, 4.0959, -0.4399], [-9.3189, -4.0285, 0.3652], [-10.0756, -2.3443, 3.5069], [-6.5513, -0.8291, 2.7394], [-7.3039, -2.4059, 5.9034], [-9.317, -0.8226, 0.429], [-10.116, 0.4832, -2.5387], [-6.4672, -7.3202, 2.7231], [-7.2992, 0.7842, -0.4398], [-9.1666, -7.3201, 0.2393], [-10.0589, 0.8394, 3.4936], [-6.4789, 2.4401, 2.6703], [-7.2598, 0.7956, 5.8266], [-9.3132, 2.44, 0.332], [-10.0591, 4.0407, 3.4938], [-6.5513, 5.7092, 2.7394], [-7.2598, -5.6756, -0.4431], [-9.3169, 5.7028, 0.429], [-10.0753, -2.5359, -2.7631], [-6.538, 8.9294, 2.7577], [-7.3039, -2.4743, -0.3662], [-9.3187, -0.8517, 6.6348], [1.1655, 2.4399, 2.5333], [-11.0863, 7.3435, 1.3236], [-5.5471, -0.8496, 4.9938], [-2.7784, -2.4476, 1.864], [-2.782, -0.8887, 4.4523], [-11.0863, -2.4631, 1.3239], [-5.5592, -0.8526, -1.2841], [-2.7784, -2.4328, 8.1337], [-2.7805, 8.962, 4.4168], [-11.0912, 0.706, -4.8998], [-5.4978, 2.4402, 4.9718], [-2.7825, 0.6665, 1.8847], [-2.737, 2.4399, 4.4336], [-11.0966, 0.9033, 1.227], [-5.5067, 2.4401, -1.2642], [-2.7892, 0.8044, 8.131], [-2.7447, -7.3204, 4.4846], [-11.0912, -5.5866, 1.3696], [-5.547, 5.7297, 4.9937], [-2.7825, 4.2133, 1.8846], [-2.7819, 5.7687, 4.4522], [-11.0966, 3.9765, 1.227], [-5.5592, -4.0277, 4.9855], [-2.7891, 4.0756, 8.131], [-2.7805, -4.082, 4.4169], [-5.5625, -5.647, 1.2945], [-0.0303, 5.9496, 5.0894], [-8.3391, -5.6251, 1.8207], [-8.3157, -3.9703, 4.4155], [-5.5388, -2.4501, 1.2892], [-0.0051, -0.7467, 11.2541], [-8.3051, -2.4489, 1.8436], [-8.3131, -0.815, 4.3934], [-5.5625, 0.7669, 7.5641], [0.0991, 2.4399, 4.8134], [-8.3391, -9.0154, 1.8205], [-8.2464, 2.4398, -1.8929], [-5.5406, 0.7379, 1.2777], [0.0374, -7.3204, 5.0166], [-8.3151, 0.8443, 1.8014], [-8.2528, 2.4401, 4.3472], [-5.5407, 4.1422, 1.2776], [-0.005, -4.1331, 4.9843], [-8.3153, 4.0358, 1.8014], [-8.313, -4.0651, -1.8763], [-5.5388, -2.4302, 7.5588], [-0.0302, -1.07, 5.0893], [-8.305, 7.3292, 1.8435], [-8.3156, -0.9098, -1.8541]]}}}, {"form": 2, "energy, eV": {"r²SCAN": 1.03, "PBEsol": 1.08, "RPBE": 0.86}, "in r²SCAN": {"parts": [{"part": "Si interstitial", "neighbours": {"Ir": "1 at 2.22, 2 at 2.36, 1 at 2.69", "Si": "1 at 2.39, 2 at 2.46"}}], "dumbbell": "Si and Ir share Ir's site, 2.22 Å apart.", "other atoms far off any site, with that distance": [["Ir", 1.21], ["Si", 0.81]]}}], "hops, with energies likewise": [{"hop": 1, "from form": 1, "to form": 1, "moves": ["Si goes 2.07 Å, from Si's site to off the sites", "Si goes 1.86 Å, from off the sites to Si's site"], "saddle, eV": {"r²SCAN": 0.66, "PBEsol": 0.51, "RPBE": 0.51}, "r²SCAN Vineyard prefactor from form 1, THz": 2.1}, {"hop": 2, "from form": 1, "to form": 2, "moves": ["Si goes 1.63 Å along about ⟨201⟩", "Ir goes 1.26 Å along about ⟨001⟩, from Ir's site to off the sites"], "saddle, eV": {"r²SCAN": 1.22, "PBEsol": 1.27, "RPBE": 1.03}}, {"hop": 3, "from form": 1, "to form": 1, "moves": ["Si goes 3.1 Å along about ⟨100⟩, from off the sites to Si's site", "Si goes 2.1 Å along about ⟨100⟩, from Si's site to off the sites"], "saddle, eV": {"r²SCAN": 1.33, "PBEsol": 1.33, "RPBE": 1.13}, "r²SCAN Vineyard prefactor from form 1, THz": 21.0}, {"hop": 4, "from form": 1, "to form": 1, "moves": ["Si goes 2.05 Å, from off the sites to Si's site", "Si goes 2.01 Å, from Si's site to off the sites"], "saddle, eV": {"r²SCAN": 1.45, "PBEsol": 1.45, "RPBE": 1.27}}], "directions": {"along a": {"the hops in one period of r²SCAN's route, each in some orientation and sense": [3], "limiting hop": {"r²SCAN": 3, "PBEsol": 3, "RPBE": 3}, "migration barrier, eV": {"r²SCAN": 1.33, "PBEsol": 1.33, "RPBE": 1.13, "spread": "0.21 eV, or 17% of their mean size"}, "r²SCAN migration volume": 6.6, "rates": {"r²SCAN unstable mode, i THz": 3.1, "r²SCAN Vineyard prefactor from form 1, in the fixed cell, THz": 21.0, "modes too soft to be harmonic, which count as 0.7 THz, with a slightly unstable one negative": [0.4], "prefactor with thermal expansion, as used, THz": 380.0, "log10 of the passages over one such saddle each way, per second, over the number of defects in the lowest form": {"100 °C": {"r²SCAN": -3.3, "PBEsol": -3.4, "RPBE": -0.6, "spread": 2.8}, "300 °C": {"r²SCAN": 2.9, "PBEsol": 2.9, "RPBE": 4.7, "spread": 1.8}, "400 °C": {"r²SCAN": 4.6, "PBEsol": 4.6, "RPBE": 6.2, "spread": 1.6}}}, "log10 of the defect's own diffusion coefficient at 300 °C, in cm²/s": {"r²SCAN": -11.6, "PBEsol": -11.7, "RPBE": -9.8}, "limiting saddle, in r²SCAN": {"moving atoms": [{"element": "Si", "off the straight line": 0.13, "neighbours": {"Ir": "2 at 2.18, 1 at 2.25", "Si": "1 at 2.29, 1 at 2.52"}, "Bader charge": 1.73, "Bader volume": 7.8}, {"element": "Si", "off the straight line": 0.04, "neighbours": {"Ir": "2 at 2.28, 1 at 2.35", "Si": "1 at 2.29, 2 at 2.38"}, "Bader charge": 1.44, "Bader volume": 8.4}], "structure": {"elements, in order": "Si49Ir48", "positions": [[-4.5207, -2.3935, 3.5095], [-1.0278, -0.8248, 2.7221], [-1.7855, -2.3942, 5.899], [-3.7573, -0.8231, 0.4266], [-4.5206, 7.2743, 3.5097], [-1.0211, -0.8052, 9.0032], [-1.7857, 7.2746, 5.8984], [-3.7622, -0.8163, 6.6489], [-4.5375, 0.8242, 3.5516], [-0.9793, 2.4402, 2.6933], [-1.7587, 0.8203, 5.8626], [-3.7485, 2.4398, 0.3957], [-4.4426, -9.1166, 3.6862], [-0.9983, 2.44, 9.0046], [-1.7736, 0.7872, -0.4136], [-3.7657, 2.4397, 6.6528], [-4.5382, 4.055, 3.553], [-1.0282, -4.0557, 8.9918], [-1.7591, 4.0595, 5.8626], [-3.7575, -4.0568, 6.6968], [-4.4412, -5.5245, 3.6888], [-1.0215, -4.075, 2.7335], [-1.7743, -5.6677, 5.8552], [-3.7619, 5.6965, 6.649], [-10.1026, 4.1201, -2.7357], [-6.5409, -3.9671, 2.8145], [-7.2765, 4.1236, -0.3646], [-9.4069, -3.9113, 0.2696], [-10.1124, -2.4576, 3.4892], [-6.5374, -0.7996, 2.7401], [-7.3168, -2.4396, 5.9085], [-9.3412, -0.7895, 0.3873], [-10.1028, 0.7601, -2.7352], [-5.5629, -7.3191, 2.5989], [-7.277, 0.7566, -0.3645], [-9.3588, -7.3201, 0.4262], [-10.0912, 0.7898, 3.5668], [-6.5787, 2.4398, 2.7581], [-7.3195, 0.7272, 5.8175], [-9.3571, 2.4401, 0.5352], [-10.0911, 4.0903, 3.5667], [-6.5369, 5.6797, 2.74], [-7.3187, -5.6073, -0.4528], [-9.3412, 5.6694, 0.3871], [-10.1124, -2.423, -2.7806], [-6.5411, 8.8473, 2.8146], [-7.3168, -2.4406, -0.3613], [-9.407, -0.9692, 6.5395], [3.2396, 2.4398, 2.4339], [-11.1005, 7.2931, 1.2679], [-5.5571, -0.8438, 4.977], [-2.7653, -2.4674, 1.8503], [-2.7838, -0.8002, 4.4101], [-11.1004, -2.4135, 1.2681], [-5.5553, -0.941, -1.2271], [-2.7652, -2.4122, 8.1203], [-2.7776, 8.8538, 4.4274], [-11.0915, 0.7704, -5.0009], [-5.5282, 2.4379, 5.0317], [-2.7747, 0.8202, 1.8463], [-2.7417, 2.4397, 4.41], [-11.0999, 0.8036, 1.2776], [-5.4464, 2.4393, -1.3249], [-2.7887, 0.8149, 8.1341], [-2.7149, -7.3215, 4.4455], [-11.0918, -5.6504, 1.2684], [-5.5569, 5.7251, 4.9768], [-2.7751, 4.0598, 1.8462], [-2.7838, 5.6801, 4.4102], [-11.1003, 4.0766, 1.2777], [-5.555, -3.9382, 5.0426], [-2.7894, 4.0643, 8.1346], [-2.7776, -3.972, 4.4274], [-5.5443, -5.472, 1.2652], [-0.0264, 5.7193, 4.9794], [-8.3411, -5.2963, 1.7819], [-8.3384, -4.0355, 4.4326], [-5.529, -2.4251, 1.3039], [-0.0508, -0.8779, 11.2241], [-8.321, -2.4176, 1.8396], [-8.3454, -0.9141, 4.3829], [-5.5441, 0.5931, 7.536], [0.0475, 2.4405, 4.9467], [-8.3412, -9.3445, 1.7821], [-8.2675, 2.4402, -1.6228], [-5.5398, 0.8444, 1.2916], [0.0277, -7.3202, 4.9665], [-8.3248, 0.7552, 1.9066], [-8.2827, 2.4402, 4.5029], [-5.5399, 4.035, 1.2918], [-0.0509, -4.0025, 4.9543], [-8.3249, 4.125, 1.9065], [-8.3453, -3.9662, -1.8869], [-5.5289, -2.4546, 7.5736], [-0.0264, -0.8398, 4.9796], [-8.3209, 7.2975, 1.8396], [-8.3387, -0.8448, -1.837]]}}}, "along b": {"the hops in one period of r²SCAN's route, each in some orientation and sense": [1, 1], "limiting hop": {"r²SCAN": 1, "PBEsol": 1, "RPBE": 1}, "migration barrier, eV": {"r²SCAN": 0.66, "PBEsol": 0.51, "RPBE": 0.51, "spread": "0.16 eV, or 28% of their mean size"}, "r²SCAN migration volume": 0.9, "rates": {"r²SCAN unstable mode, i THz": 3.9, "r²SCAN Vineyard prefactor from form 1, in the fixed cell, THz": 2.1, "prefactor with thermal expansion, as used, THz": 3.1, "log10 of the passages over one such saddle each way, per second, over the number of defects in the lowest form": {"100 °C": {"r²SCAN": 3.6, "PBEsol": 5.7, "RPBE": 5.6, "spread": 2.1}, "300 °C": {"r²SCAN": 6.7, "PBEsol": 8.0, "RPBE": 8.0, "spread": 1.3}, "400 °C": {"r²SCAN": 7.5, "PBEsol": 8.7, "RPBE": 8.7, "spread": 1.2}}}, "log10 of the defect's own diffusion coefficient at 300 °C, in cm²/s": {"r²SCAN": -8.6, "PBEsol": -7.2, "RPBE": -7.3}, "limiting saddle, in r²SCAN": {"moving atoms": [{"element": "Si", "off the straight line": 0.31, "neighbours": {"Ir": "1 at 2.26, 1 at 2.32, 1 at 2.41, 1 at 2.44, 1 at 2.47", "Si": "1 at 2.38, 1 at 2.45, 1 at 2.50, 1 at 2.74"}, "Bader charge": 1.56, "Bader volume": 7.2}, {"element": "Si", "off the straight line": 0.06, "neighbours": {"Ir": "1 at 2.29, 1 at 2.32, 1 at 2.41, 1 at 2.46", "Si": "1 at 2.38, 1 at 2.45, 1 at 2.72"}, "Bader charge": 1.28, "Bader volume": 9.1}], "structure": {"elements, in order": "Si49Ir48", "positions": [[-4.5538, -2.4558, 3.5285], [-1.043, -0.8136, 2.7886], [-1.7687, -2.44, 5.9008], [-3.8205, -0.8532, 0.3729], [-4.5511, 7.3189, 3.5201], [-1.0208, -0.8438, 9.0138], [-1.8102, 7.3983, 5.932], [-3.7927, -0.8299, 6.6864], [-4.5576, 0.795, 3.5548], [-1.234, 2.4137, 2.5387], [-1.8171, 0.7551, 5.9009], [-3.753, 2.4482, 0.4786], [-4.54, -8.9279, 3.5595], [-1.0108, 2.4109, 8.9571], [-1.7982, 0.7802, -0.3854], [-3.7455, 2.4513, 6.6968], [-4.4979, 4.0939, 3.5403], [-0.9613, -4.0465, 9.062], [-1.7929, 4.0839, 5.8], [-3.789, -4.02, 6.6176], [-4.4825, -5.6836, 3.5518], [-0.9694, -4.0322, 2.6863], [-1.8081, -5.6656, 5.7964], [-3.7612, 5.7074, 6.6541], [-9.9282, 4.13, -0.9818], [-6.5673, -4.0823, 2.7829], [-7.2616, 4.09, -0.36], [-9.3095, -4.0723, 0.3455], [-10.0463, -2.3766, 3.4823], [-6.5102, -0.868, 2.7573], [-7.2951, -2.3795, 5.9236], [-9.3034, -0.8886, 0.3737], [-10.0556, 0.6223, -2.8148], [-6.4999, -7.2786, 2.772], [-7.2762, 0.7665, -0.3673], [-9.3287, -7.326, 0.3061], [-10.061, 0.7825, 3.4962], [-6.5077, 2.4381, 2.7111], [-7.2594, 0.8431, 5.8447], [-9.2729, 2.2734, 0.5575], [-10.0891, 4.0439, 3.5433], [-6.5542, 5.7086, 2.74], [-7.257, -5.6987, -0.44], [-9.2698, 5.8679, 0.621], [-10.0613, -2.4283, -2.7444], [-6.4917, 8.9952, 2.7394], [-7.2948, -2.47, -0.4129], [-9.2947, -0.7348, 6.6326], [0.9848, 3.3158, 3.0549], [-11.0589, 7.4445, 1.3058], [-5.547, -0.8394, 5.0066], [-2.7678, -2.427, 1.8537], [-2.8002, -0.8558, 4.442], [-11.0616, -2.4616, 1.269], [-5.5545, -0.8276, -1.2858], [-2.7569, -2.456, 8.1274], [-2.8016, 8.9392, 4.4105], [-11.088, 0.747, -5.0094], [-5.5032, 2.4684, 4.985], [-2.7882, 0.6784, 1.8641], [-2.7471, 2.3816, 4.4129], [-11.0788, 0.7356, 1.2759], [-5.535, 2.4722, -1.2511], [-2.7734, 0.7736, 8.1272], [-2.7613, -7.3737, 4.4323], [-11.109, -5.589, 1.1826], [-5.5399, 5.6988, 4.9849], [-2.7611, 4.2166, 1.8495], [-2.7702, 5.7817, 4.4339], [-11.0594, 4.0538, 1.1756], [-5.5605, -4.0787, 4.9872], [-2.7189, 4.1144, 8.1173], [-2.7753, -3.9853, 4.3892], [-5.5072, -5.6517, 1.3], [-0.0529, 6.0256, 5.0411], [-8.2848, -5.7128, 1.8019], [-8.3491, -3.9694, 4.542], [-5.5373, -2.5015, 1.288], [-0.0179, -0.7823, 11.2365], [-8.2898, -2.5075, 1.858], [-8.3024, -0.8066, 4.43], [-5.5329, 0.8722, 7.5678], [-0.0027, 2.1579, 4.9258], [-8.2988, -8.8456, 1.8379], [-8.3176, 2.4275, -1.765], [-5.5321, 0.7598, 1.3009], [-0.0019, -7.4149, 4.944], [-8.2811, 0.6358, 1.8808], [-8.2886, 2.4376, 4.3773], [-5.5326, 4.1123, 1.3068], [-0.0006, -4.0325, 4.9298], [-8.3247, 4.0464, 1.8629], [-8.312, -4.0831, -1.878], [-5.5286, -2.4417, 7.559], [-0.0208, -0.8432, 5.0021], [-8.2727, 7.5217, 1.9034], [-8.3022, -0.806, -1.8467]]}}}, "along c": {"the hops in one period of r²SCAN's route, each in some orientation and sense": [1, 1], "limiting hop": {"r²SCAN": 1, "PBEsol": 1, "RPBE": 1}, "energies and rates": "the same as along b", "log10 of the defect's own diffusion coefficient at 300 °C, in cm²/s": {"r²SCAN": -8.0, "PBEsol": -6.7, "RPBE": -6.7}}}, "for reference, copper's vacancy, calculated alike": {"migration barrier, eV": {"r²SCAN": 0.81, "PBEsol": 0.82, "RPBE": 0.69}}, "doubts": ["Some of these results are doubtful; see the notes after them."], "notes_on_the_results": {"doubts": ["The potential's search left paths untried or unsettled that might be lower.", "The crystal distorts easily: one vacancy or antisite can shift half of the bulk cell's atoms by about 0.05 Å or more, so its defects' energies and entropies may depend on the cell more than most crystals' do."]}, "run_times": ["r²SCAN relaxation of the crystal, and its stresses in each functional, in our DFT code (8 atoms): 102 s on 16 vCPUs (AMD EPYC).", "r²SCAN relaxation in our DFT code (96 atoms): 24 s on 16 vCPUs (AMD EPYC).", "r²SCAN single point, with a search for lower electronic states, in our DFT code (96 atoms): 620 s on 16 vCPUs (AMD EPYC).", "PBEsol single point, with a search for lower electronic states, in our DFT code, 7 runs (96 to 97 atoms): 13 to 20 s each on one H200.", "RPBE single point, with a search for lower electronic states, in our DFT code, 7 runs (96 to 97 atoms): 12 to 22 s each on one H200.", "r²SCAN vibrations in our DFT code, 5 runs (96 to 97 atoms): 27 to 1,341 s each on one H200.", "search for forms and paths on a learned potential (97 atoms): 10,734 s on 16 vCPUs (AMD EPYC).", "r²SCAN single points on proposed structures in our DFT code (97 atoms): 24 s on one H100.", "r²SCAN single points on proposed structures in our DFT code, 3 runs (97 atoms): 17 to 24 s each on one H200.", "r²SCAN relaxation in our DFT code, 6 runs (97 atoms): 9 to 20 s each on one H200.", "r²SCAN climbing-image elastic band in our DFT code, 7 runs (97 atoms): 41 to 78 s each on one H200.", "r²SCAN single point, with a search for lower electronic states, in our DFT code, 6 runs (97 atoms): 21 to 42 s each on one H200."]}